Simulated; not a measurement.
{"film": "amorphous In–Ga–Zn oxide (In:Ga:Zn = 4:2:3)", "defect": "a doubly ionised oxygen vacancy", "series": "Oxygen vacancies in whole cells of amorphous In–Ga–Zn oxides, from film to film", "method": "Plane-wave PAW DFT in our DFT code, at the one k-point (¼, ¼, ¼) and at the film's own fixed lattice. r²SCAN found the structures, with the middle of a smooth cutoff at 330 eV in the searches and then at 540 eV. HSE06, DD-PBE0 and HISS are single points at those structures, at 510 eV. DD-PBE0 has 1/ε∞ = 0.267 of exact exchange, by the film's calculated ε∞, and HISS is a double range-separated hybrid. An even number of electrons was relaxed without spin, and then tested for a lower magnetic state in r²SCAN, but not in the hybrids. \"HSE06, relaxed\" has each structure converged again in HSE06. The search alone was at the k-point (½, ½, ½). A site is named by the metals about its O in the perfect film. A vacancy's site is the O's place that is left over when all O are matched to those by the least movement. The vacancy was relaxed at every O, and again with each near O halfway into it. Further starts came from a learned potential, which relaxed nine hard shakes at every O, and annealed the 16 lowest sites for 16 ps at up to 900 K. The neutral vacancy was relaxed at every O and about the lowest ionised forms, with metals drawn together, but had no anneal of its own, which may raise the level. A neutral form counts only if it keeps its electrons, though one that gives them to the conduction band may lie lower. A minimum or a hop wasn't kept if its atoms that move over 0.5 Å (16 or more, for a neutral form) form a chain across the cell, and so join their own images. A glass can relax for good when it's disturbed. So at low or limiting minima the defect was undone and the film relaxed, and any gain of over 0.05 eV was added back there, and at each minimum that is nearer to that film than to the first. That test can miss a gain, so a low site may still owe some of its depth to one. It can also find a gain that a form hadn't taken, which puts that form too high. A vacancy's O was put back in its own place and in other holes, 24 of them for the lowest sites. Hops between those minima were then tried in rounds, the likeliest to carry the flow first, by nudged elastic bands, and each saddle was converged and relaxed down both sides. It gets the lesser of their gains, and lies no lower than either. A converged elastic band also joins its own ends, at its top, and a low one that failed to was run longer, with twice the images. A band can step over a narrow saddle or a gain, or pass through a minimum or a hop that spans the cell, and so may join its ends too low. A minimum's chain across the cell was counted from the first film. But once the search had ended, up to two refused minima of charge +2 were tested further, if they lay over 0.05 eV under the lowest and had no chain as counted from a film that had relaxed for good. Each was kept if it stayed that low after more tests for a gain, and also after allowing for its change against plain vacancies in a cell four times as large. A gain that those tests found was also added back at any kept minimum that is nearer to its film than to every earlier one. The long-range barrier is the top of the lowest way that was found from a site to its own periodic image, over the cell's lowest site, without the zero-point energy. The diffusivity D is that of one defect in equilibrium on the whole periodic network, as the mean of three axes. The search aims at the lowest way in any direction, so D is often that of one channel, which repeats from cell to cell. Rates are from harmonic transition-state theory with quantum modes and no thermal expansion, times Skodje and Truhlar's tunnelling factor for a parabolic barrier. A prefactor is one saddle's rate divided by exp(−barrier/kT), so it includes the zero-point energy, which the barrier leaves out. Every method's rate has r²SCAN's prefactor, in which any other mode within 15 cm⁻¹ of zero counts as 15. The modes are the whole cell's, at the search's settings. A site's share of the time includes its vibrations' free energy, and a rate from the lowest site counts only for that site's share. Only the sites and saddles that matter most were converged at 540 eV, and have their own hybrids and modes. The rest keep the search's energies, moved as those moved on average, though a hybrid can reorder them by a few tenths of an eV. A linear fit of ours, of the hybrids' energies to interatomic distances, then picked any further minima of charge +2 that a hybrid might put under the lowest, and up to three of those were converged too. One was passed over if it lay in another relaxed film, or if its own or a neighbour's undoing showed a gain in r²SCAN, or by that fit one of over half its depth in a hybrid. No value is the fit's. It also picked saddles to converge, where their assumed heights made a hybrid's way across seem too low or too high. A step's free energy is never taken as lower than that of either end. Where unconverged minima more than halved D in that way, the weightiest were converged too. A missed hop would make D too low, and a missed deeper site too high. A real film also has rarer and deeper sites than one cell, and other defects that trap, so fewer defects should move more slowly there. A formation energy has the Fermi level at the same method's conduction edge, with the atoms at rest, counts O from ½O₂ and H from ½H₂, and has Kumagai and Oba's correction for a charge's images, as the mean over the cell's converged structures at that charge. The level is the Fermi level at which the lowest forms that were found at the two charges tie, wherever they lie in the cell. It's counted from that edge, so one in the gap is negative. D is the vacancy's, as the net flow of O that it carries, and not a tracer's. D at the edge is for the Fermi level at the conduction edge, if the ionised vacancy freely becomes the cell's lowest neutral one, which is assumed not to move. That one's hops would raise it, and a lower neutral form would lower it. It leaves out the charge +1, and the change in vibrations between those two. In, Ga and Zn count as bonded to O within 2.65, 2.35 and 2.5 Å, and to H within 2.45, 2.2 and 2.25. A bond to O is broken or made if it passes that by 0.15 Å on both sides.", "film's_making": "The film is modelled by 6 cubic, periodic and stoichiometric cells of 168 atoms, with no surface and no hydrogen of their own. A learned potential cooled each from a melt, at 10 K/ps from 1,900 to 700 K, at no pressure. 2 more of this film's cells were dropped for beginning to crystallise. r²SCAN relaxed the cells to zero pressure, though a cube keeps a shear stress of about 1 GPa, and aged them: it put a vacancy (neutral, and +2) or a proton at each O, or a hydride beside each metal atom, relaxed, undid that and relaxed again, and kept any form that was over 0.04 eV lower with no O–O or metal–metal bond. A wider search can still find lower ones. A sputtered or ALD film isn't made so, and its structure may differ.", "known_errors": "An ionised vacancy's change fills much of so small a cell, so one cell's figures are rough. In six cells of different compositions, r²SCAN's search went on with more starts at every O, about 65% more hops and a longer anneal at 1,000 K. That found a lower way across in three, by 0.10 to 0.32 eV, and moved the barrier by 0.13 eV (root mean square; 9%) and D at 300 °C by 0.9 of a decade. In 12 cells the lowest site and the two weightiest saddles were converged again in a cell eight times as large, in r²SCAN at the lower cutoff and with no new search. The heights of 19 saddles moved by 0.27 eV (root mean square; 19% of the mean barrier), and by up to 0.8, while 5 didn't converge. None of those cells was of lowered density. A minimum that is nearer to several relaxed films than to the first takes the greatest of their gains, which may be too much. At the search's own sites every method takes r²SCAN's gain, which the lowest has in about a third of the cells. Some of a site's depth in a hybrid may be a gain of the film's that r²SCAN lacks. The remaining tests were of single hops in such films. At the full cutoff and with opposite finite differences, 12 hops' r²SCAN prefactors moved by 0.08 of a decade (root mean square; 20%), but the harmonic approximation itself wasn't tested. At the same structures, 31 r²SCAN barriers differed in VASP by 0.05 eV (root mean square; 6%). Against the RPA at the same structures, 36 barriers of defects with H were on average 12% lower in r²SCAN, and 7 to 8% in HSE06 and DD-PBE0, while HISS's scattered by 12%. For 24 of bare vacancies, the root mean square difference was 5% in HSE06 and DD-PBE0, 10% in r²SCAN and 14% in HISS.", "lab_check": "We found no measured barrier or rate that is known to be this defect's, so these values are unchecked. Models of films' anneals and transistors' drift that were built on like calculations have missed their tests against measurements.", "cell": {"name": "cell 2", "atoms": "In32 Ga16 Zn24 O96", "side_Å": 12.93, "film's_density_g/cm³": 6.04, "defects_per_cm³": "5e+20"}, "search": "710 relaxations and 630 tried hops gave 514 minima and 333 saddles that were kept. Of those, 4 sites and 12 tops were converged at 540 eV and kept, which in r²SCAN at 300 °C have 98% of the defect's time and 70% of the resistance. The main ones are given.", "lowest_sites": [{"site": "O 163 (In2GaZn)", "film's_change": {"furthest_move": "Ga by 1.31 Å", "move_over_0.5_Å": "4 Ga, 5 Zn, 11 O and 3 In", "bonds_broken": "2 In–O, 3 Ga–O and 7 Zn–O", "bonds_made": "4 In–O, 3 Ga–O and 7 Zn–O"}, "over_the_lowest_eV": {"r²SCAN": 0.0, "HSE06": 0.0, "DD-PBE0": 0.0, "HISS": 0.0, "HSE06, relaxed": 0.0}, "share_of_the_defect's_time_in_r²SCAN": {"100 °C": "33%", "400 °C": "28%"}}, {"site": "O 163 (In2GaZn)", "film's_change": {"furthest_move": "Zn by 1.32 Å", "move_over_0.5_Å": "5 Zn, 4 Ga, 12 O and 2 In", "bonds_broken": "2 In–O, 3 Ga–O and 8 Zn–O", "bonds_made": "4 In–O, 3 Ga–O and 7 Zn–O"}, "over_the_lowest_eV": {"r²SCAN": 0.01, "HSE06": 0.06, "DD-PBE0": 0.07, "HISS": 0.11, "HSE06, relaxed": 0.07}, "share_of_the_defect's_time_in_r²SCAN": {"100 °C": "32%", "400 °C": "28%"}}, {"site": "O 135 (InGaZn2)", "film's_change": {"furthest_move": "Zn by 1.27 Å", "move_over_0.5_Å": "3 Zn and 5 O", "bonds_broken": "1 In–O and 3 Zn–O", "bonds_made": "2 In–O and 4 Zn–O"}, "over_the_lowest_eV": {"r²SCAN": 0.05, "HSE06": 0.13, "DD-PBE0": 0.14, "HISS": 0.29, "HSE06, relaxed": 0.13}, "share_of_the_defect's_time_in_r²SCAN": {"100 °C": "28%", "400 °C": "28%"}}], "lowest_way_across_in_r²SCAN": {"steps": 16, "sites": "O 163 (In2GaZn), O 93 (GaZn3), O 162 (GaZn2), O 147 (In2Ga), O 127 (In3Zn), O 146 (In2GaZn), O 163 (In2GaZn)"}, "limiting_steps": [{"step": "the film rearranges about the defect", "top": "a saddle", "sites": ["InGaZn", "In2Zn"], "O_moves_Å": 1.32, "film's_change": {"furthest_move": "O by 1.32 Å", "move_over_0.5_Å": "1 O and 1 Zn", "bonds_broken": "1 In–O and 1 Zn–O", "bonds_made": "2 In–O and 2 Zn–O"}, "moving_O's_metals": "Ga at 1.98 Å (5 O), In at 2.15 Å (5 O), In at 2.49 Å (6 O), In at 2.61 Å (5 O)", "atoms_within_3.5_Å_of_the_moving_O_xyz": "O 0.00 0.00 0.00; Ga 0.79 -0.16 1.81; In -0.96 0.77 -1.76; In -1.02 -2.26 -0.25; In 1.36 2.20 -0.31; O 0.96 1.79 1.84; O 2.37 -0.95 1.08; O -2.10 -1.03 -1.55; O 0.88 -2.49 -1.28; O -0.82 0.16 2.88; Zn -2.38 0.36 1.81; O -1.90 2.21 1.28; Zn 2.66 -1.66 -0.81; O -0.26 3.00 -1.36", "imaginary_wavenumber_cm⁻¹": 148, "over_the_lowest_site_eV": {"r²SCAN": 1.17, "HSE06": 1.53, "DD-PBE0": 1.59, "HISS": 1.98, "HSE06, relaxed": 1.54}, "prefactor_from_r²SCAN's_lowest_site_THz": {"100 °C": 2400.0, "200 °C": 1300.0, "300 °C": 980.0, "400 °C": 820.0}, "share_of_the_network's_resistance_in_r²SCAN": {"100 °C": "52%", "400 °C": "17%"}}, {"step": "O moves into the vacancy", "top": "a saddle", "sites": ["InGaZn", "In2Zn"], "O_moves_Å": 1.58, "film's_change": {"furthest_move": "O by 1.58 Å", "move_over_0.5_Å": "4 O, 1 Zn and 1 Ga", "bonds_broken": "2 In–O and 1 Zn–O", "bonds_made": "2 In–O, 3 Ga–O and 2 Zn–O"}, "moving_O's_metals": "Ga at 1.98 Å (5 O), In at 2.18 Å (5 O), In at 2.46 Å (5 O), In at 2.60 Å (6 O)", "atoms_within_3.5_Å_of_the_moving_O_xyz": "O 0.00 0.00 0.00; Ga 0.65 -0.18 1.86; In -1.13 0.74 -1.71; In 1.19 2.13 -0.29; In -1.16 -2.32 -0.19; O 0.81 1.76 1.93; O 2.25 -1.01 1.20; O -2.24 -1.06 -1.46; O 0.74 -2.54 -1.22; Zn 2.45 -1.62 -0.72; O -0.98 0.12 2.91; O -0.47 2.75 -1.31; Zn -2.57 0.31 1.89; O -2.07 2.15 1.34", "imaginary_wavenumber_cm⁻¹": 131, "over_the_lowest_site_eV": {"r²SCAN": 1.18, "HSE06": 1.45, "DD-PBE0": 1.5, "HISS": 1.83, "HSE06, relaxed": 1.46}, "prefactor_from_r²SCAN's_lowest_site_THz": {"100 °C": 690.0, "200 °C": 430.0, "300 °C": 330.0, "400 °C": 280.0}, "share_of_the_network's_resistance_in_r²SCAN": {"100 °C": "12%", "400 °C": "9%"}}, {"step": "one O shifts, by under 1.5 Å", "top": "a saddle", "sites": ["GaZn3"], "O_moves_Å": 1.17, "film's_change": {"furthest_move": "O by 1.17 Å", "move_over_0.5_Å": "1 O", "bonds_broken": "2 Ga–O and 1 Zn–O", "bonds_made": "1 Ga–O"}, "moving_O's_metals": "Zn at 1.80 Å (3 O), Zn at 1.96 Å (4 O)", "atoms_within_3.5_Å_of_the_moving_O_xyz": "O 0.00 0.00 0.00; Zn 1.08 -0.63 -1.30; Zn -0.71 1.82 -0.06; Ga -2.11 -0.81 -0.94; Ga 1.17 -0.19 2.19; O -2.53 0.92 -0.42; O -1.67 -2.29 0.13; O -0.59 -0.07 2.81; O 2.72 0.24 1.12; O 1.09 -2.11 2.04; O -0.49 2.61 -1.80; In -1.11 -2.06 2.20; O -1.72 -0.46 -2.83; O -1.16 2.77 1.52; O 2.68 -1.70 -1.13", "imaginary_wavenumber_cm⁻¹": 174, "over_the_lowest_site_eV": {"r²SCAN": 1.03, "HSE06": 1.18, "DD-PBE0": 1.22, "HISS": 1.48, "HSE06, relaxed": 1.17}, "prefactor_from_r²SCAN's_lowest_site_THz": {"100 °C": 220.0, "200 °C": 170.0, "300 °C": 140.0, "400 °C": 130.0}, "share_of_the_network's_resistance_in_r²SCAN": {"100 °C": "8%", "400 °C": "12%"}}, {"step": "O moves into the vacancy", "top": "a saddle", "sites": ["In2GaZn", "In2GaZn"], "O_moves_Å": 1.51, "film's_change": {"furthest_move": "O by 1.51 Å", "move_over_0.5_Å": "1 O and 1 In", "bonds_broken": "1 In–O", "bonds_made": "2 In–O and 1 Zn–O"}, "moving_O's_metals": "Ga at 1.83 Å (4 O), In at 2.03 Å (5 O)", "atoms_within_3.5_Å_of_the_moving_O_xyz": "O 0.00 0.00 0.00; Ga 0.79 0.32 -1.62; In -1.25 -1.45 0.69; Zn -2.10 0.63 -1.59; O -0.66 -0.01 -2.76; O 0.98 2.22 -1.64; O -0.51 2.66 1.15; O -0.30 -1.45 2.58; O -1.71 -2.21 -1.22; In 1.66 -1.09 2.37; Ga -0.44 2.98 -0.70; O 2.33 -0.60 -2.06; O 2.27 0.89 2.05", "imaginary_wavenumber_cm⁻¹": 133, "over_the_lowest_site_eV": {"r²SCAN": 1.13, "HSE06": 1.24, "DD-PBE0": 1.27, "HISS": 1.38, "HSE06, relaxed": 1.24}, "prefactor_from_r²SCAN's_lowest_site_THz": {"100 °C": 150.0, "200 °C": 120.0, "300 °C": 110.0, "400 °C": 98.0}, "share_of_the_network's_resistance_in_r²SCAN": {"100 °C": "5%", "400 °C": "3%"}, "sets_the_barrier_in": ["r²SCAN"]}, {"step": "the film rearranges about the defect", "top": "a saddle", "sites": ["In3Zn"], "O_moves_Å": 1.38, "film's_change": {"furthest_move": "O by 1.38 Å", "move_over_0.5_Å": "2 O and 1 Zn", "bonds_broken": "2 Ga–O and 1 Zn–O", "bonds_made": "1 Ga–O and 2 Zn–O"}, "moving_O's_metals": "Zn at 1.87 Å (4 O), In at 1.99 Å (4 O), Zn at 2.50 Å (5 O)", "atoms_within_3.5_Å_of_the_moving_O_xyz": "O 0.00 0.00 0.00; Zn -0.47 -0.08 1.81; In -1.48 -0.45 -1.25; Zn 0.84 -2.28 0.56; Zn 0.11 2.46 -0.49; O 2.25 0.91 1.10; O 1.09 -1.37 2.39; O -2.28 -1.20 1.50; O -0.58 -0.29 -3.14; O 1.03 2.21 -2.12; Ga 3.23 0.31 -0.41; O 0.01 3.00 1.33; O 0.88 -2.82 -1.50; O 2.61 -0.45 -2.01", "imaginary_wavenumber_cm⁻¹": 181, "over_the_lowest_site_eV": {"r²SCAN": 1.13, "HSE06": 1.3, "DD-PBE0": 1.35, "HISS": 1.61, "HSE06, relaxed": 1.29}, "prefactor_from_r²SCAN's_lowest_site_THz": {"100 °C": 21000.0, "200 °C": 15000.0, "300 °C": 13000.0, "400 °C": 12000.0}, "share_of_the_network's_resistance_in_r²SCAN": {"100 °C": "1%", "400 °C": "1%"}, "sets_the_barrier_in": ["HSE06, relaxed"]}, {"step": "O moves into the vacancy", "top": "a saddle", "sites": ["In3Zn", "In2Ga"], "O_moves_Å": 1.96, "film's_change": {"furthest_move": "O by 1.96 Å", "move_over_0.5_Å": "3 O and 1 In", "bonds_broken": "1 Ga–O", "bonds_made": "3 In–O"}, "moving_O's_metals": "In at 2.07 Å (5 O), In at 2.10 Å (5 O), In at 2.25 Å (6 O)", "atoms_within_3.5_Å_of_the_moving_O_xyz": "O 0.00 0.00 0.00; In -0.42 -1.28 -1.57; In -0.64 -1.06 1.70; In 1.11 1.59 -1.13; Ga -1.98 1.66 -0.36; O -0.34 0.69 -2.55; O -0.42 2.63 -0.20; O -0.72 -2.65 0.25; O 0.96 -0.16 2.73; O 2.03 2.10 1.11; In 2.74 0.12 1.55; O -2.44 -0.22 2.34; Zn 0.24 3.05 1.53; O -3.36 0.24 -0.56; O 1.34 -2.11 -2.36", "imaginary_wavenumber_cm⁻¹": 152, "over_the_lowest_site_eV": {"r²SCAN": 1.19, "HSE06": 1.3, "DD-PBE0": 1.34, "HISS": 1.58, "HSE06, relaxed": 1.3}, "prefactor_from_r²SCAN's_lowest_site_THz": {"100 °C": 600.0, "200 °C": 460.0, "300 °C": 400.0, "400 °C": 370.0}, "share_of_the_network's_resistance_in_r²SCAN": {"100 °C": "0%", "400 °C": "0%"}, "sets_the_barrier_in": ["HSE06", "DD-PBE0", "HISS"]}], "long-range_barrier_eV": {"r²SCAN": 1.14, "HSE06": 1.3, "DD-PBE0": 1.34, "HISS": 1.58, "HSE06, relaxed": 1.29}, "its_range_across_methods": {"eV": 0.44, "percent_of_their_mean": 33}, "that_barrier_plus_the_lowest_site's_formation_energy_eV": {"r²SCAN": 2.86, "HSE06": 3.07, "DD-PBE0": 3.84, "HISS": 4.15, "HSE06, relaxed": 3.12}, "plainly_relaxed_vacancies_over_the_lowest_site_in_r²SCAN_eV": {"least": 0.05, "median": 1.43}, "level_(+2/0)_between_the_lowest_forms,_from_the_conduction_edge_eV": {"r²SCAN": 0.27, "HSE06": 0.12, "DD-PBE0": -0.24, "HISS": -0.14, "HSE06, relaxed": 0.07}, "diffusivity": {"100 °C": {"log10_of_D_in_cm²/s": {"r²SCAN": -15.1, "HSE06": -17.0, "DD-PBE0": -17.3, "HISS": -20.3, "HSE06, relaxed": -16.9}, "range_in_decades": 5.1, "log10_of_D_at_the_edge": {"r²SCAN": -15.1, "HSE06": -17.0, "DD-PBE0": -23.7, "HISS": -24.1, "HSE06, relaxed": -16.9}}, "200 °C": {"log10_of_D_in_cm²/s": {"r²SCAN": -12.1, "HSE06": -13.6, "DD-PBE0": -13.9, "HISS": -16.2, "HSE06, relaxed": -13.5}, "range_in_decades": 4.0, "log10_of_D_at_the_edge": {"r²SCAN": -12.1, "HSE06": -13.6, "DD-PBE0": -18.8, "HISS": -19.1, "HSE06, relaxed": -13.6}}, "300 °C": {"log10_of_D_in_cm²/s": {"r²SCAN": -10.2, "DD-PBE0": -11.7, "HISS": -13.5}, "range_in_decades": 3.3, "log10_of_D_at_the_edge": {"r²SCAN": -10.2}}, "400 °C": {"log10_of_D_in_cm²/s": {"r²SCAN": -8.9, "HSE06": -9.9, "DD-PBE0": -10.1, "HISS": -11.6, "HSE06, relaxed": -9.8}, "range_in_decades": 2.8, "log10_of_D_at_the_edge": {"r²SCAN": -8.9, "HSE06": -9.9, "DD-PBE0": -13.3, "HISS": -13.6, "HSE06, relaxed": -9.8}}}, "Arrhenius_fit_of_D": {"activation_energy_eV": {"r²SCAN": 1.04, "HSE06": 1.18, "DD-PBE0": 1.21, "HISS": 1.43, "HSE06, relaxed": 1.18}, "log10_of_D0_in_cm²/s": {"r²SCAN": -1.1, "HSE06": -1.0, "DD-PBE0": -1.1, "HISS": -0.9, "HSE06, relaxed": -1.0}}, "notes": ["The defect was undone at 73 minima of charge +2, and gains of up to 0.11 eV were added back at 15 of all 514."], "run_times": ["rough r²SCAN relaxations of a search, in our DFT code, 267 runs (168 atoms): 49 to 1,321 s each on 4 vCPUs (AMD EPYC, Intel Xeon).", "rough r²SCAN searches for saddles, from guesses or nudged elastic bands, with their descents, in our DFT code, 210 runs (167 atoms): 698 to 4,338 s each on 4 vCPUs (AMD EPYC, Intel Xeon).", "rough r²SCAN nudged elastic bands with twice the images, and their saddles and descents, in our DFT code, 2 runs (167 atoms): 805 to 2,595 s each on 8 vCPUs (AMD EPYC).", "r²SCAN relaxation and single point, in our DFT code, 4 runs (167 atoms): 12 s each on one H200.", "single points in HSE06, DD-PBE0, HISS, with the search for lower states, in our DFT code, 15 runs (167 atoms): 36 to 50 s each on one H200.", "HSE06 relaxation and single point, in our DFT code, 4 runs (167 atoms): 23 to 26 s each on one H200.", "the whole cell's rough r²SCAN force constants, by finite differences, in our DFT code, 15 runs (167 atoms): 118 to 154 s each on one H200.", "r²SCAN saddle search and single point, in our DFT code, 11 runs (167 atoms): 13 to 19 s each on one H200.", "HSE06 saddle search and single point, in our DFT code, 11 runs (167 atoms): 25 to 74 s each on one H200.", "the molecule O₂ in each method, in our DFT code (2 atoms): 291 s on 8 vCPUs (AMD EPYC).", "r²SCAN saddle search and single point, in our DFT code (167 atoms): 484 s on 8 vCPUs (AMD EPYC).", "single points in HSE06, DD-PBE0, HISS, with the search for lower states, in our DFT code (167 atoms): 43 s on one H100.", "HSE06 saddle search and single point, in our DFT code (167 atoms): 44 s on one H100.", "the whole cell's rough r²SCAN force constants, by finite differences, in our DFT code (167 atoms): 144 s on one H100."]}